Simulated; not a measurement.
{"formula": "Ti2Ta3Ru", "space_group": "P6_3/mmc", "property": "plasma frequency and Fermi velocity", "method": {"name": "r²SCAN", "program": "The DFT code and BoltzTraP2 26.3.1", "known_error": "In our tests on 28 metals, its plasma frequencies missed the measured ones by 13% in the median and were mostly too high, most of all in the magnets Fe and FeSn, at 1.7 and 2.6 times the measured."}, "notes": ["BoltzTraP2 interpolated the bands from 95 irreducible k-points. The sums over the Fermi surface are at 300 K, without spin–orbit coupling. The plasma frequency is Drude's, unscreened. All electrons are taken to have one mean free path λ, which isn't calculated. Correlations that make electrons heavier are left out."], "values": {"plasma_frequency_eV": 2.88, "rms_fermi_velocity_1e5_m_per_s": 3.66, "resistivity_times_mean_free_path_1e-16_ohm_m2": 23.6, "lowest_plasma_frequency_eV": 1.81, "highest_plasma_frequency_eV": 3.29, "resistivity_times_mean_free_path_along_best_axis_1e-16_ohm_m2": 18.9, "resistivity_times_mean_free_path_along_worst_axis_1e-16_ohm_m2": 46.8}, "structure": {"cell": {"a": 5.503, "c": 8.154}, "sites": [["Ti", "4f", "1/3", "2/3", 0.0629], ["Ta", "6h", 0.8306, 0.6612, 0.25], ["Ru", "2a", 0, 0, 0]], "relaxed_in": "r²SCAN", "starting_structure": "a guess, made by putting other elements into a known structure and scaling its cell"}, "ground_state": {"method": "r²SCAN", "program": "dft", "energy_above_hull_meV_per_atom": 186, "magnetic_order": "none"}, "notes_on_the_results": {"notes": ["The plasma frequency is 3.29 eV in the ab plane and 1.81 along c, with a root mean square of 2.88. On their own k-mesh, these sums have 0.42 states per eV and atom at the Fermi level.", "The resistivity times λ is 18.9 × 10⁻¹⁶ Ω m² in the ab plane and 46.8 along c, with a harmonic mean of 23.6."]}, "run_times": {"this_property": ["r²SCAN single point with band energies (12 atoms, 245 k-points, bands at 48 k-points): 20 s on 4 vCPUs (AMD EPYC).", "r²SCAN single point with band energies, 2 runs (12 atoms, 245 k-points): 10 s (bands at 95 k-points) and 25 s (bands at 320 k-points) on 16 vCPUs (AMD EPYC).", "BoltzTraP2, band interpolation and Boltzmann transport, 2 runs (12 atoms): 3 s (9 bands, 48 irreducible k-points) and 3 s (10 bands, 95 irreducible k-points) on 4 vCPUs (AMD EPYC).", "Together these used 11 vCPU-minutes."]}}